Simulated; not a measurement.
{"formula": "Cs2TcO4", "space_group": "Pnma", "property": "a calculation that gave no result", "of": {"calculation": "magnetocrystalline anisotropy", "settings": {"functional": "r2SCAN", "self-consistent": false}}, "method": {"name": "magnetocrystalline anisotropy, for the crystal as relaxed in r²SCAN", "program": "dft"}, "notes": ["The remaining notes are on the crystal's structure and ground state.", "r²SCAN can choose the wrong magnetic order, or give one to a crystal that really has none."], "caution": "The crystal's structure or ground state is in some doubt; see the notes after the results.", "structure": {"cell": {"a": 8.553, "b": 6.485, "c": 11.499}, "sites": [["Cs", "4c", 0.0072, 0.25, 0.2048], ["Cs", "4c", 0.3345, 0.25, 0.9128], ["Tc", "4c", 0.2755, 0.25, 0.5786], ["O", "4c", 0.1987, 0.25, 0.4353], ["O", "4c", 0.4801, 0.25, 0.5973], ["O", "8d", 0.2067, 0.0181, 0.6412]], "relaxed_in": "r²SCAN", "starting_structure": "a guess, made by putting other elements into another crystal's structure, and relaxing or resizing it with learned potentials"}, "ground_state": {"method": "r²SCAN", "program": "dft", "energy_above_hull_meV_per_atom": 0, "magnetic_order": "antiferromagnetic", "kind_of_order_is_decided_in_this_method": false}, "notes_on_the_results": {"notes": ["The anisotropy is not settled, since the spins' response to spin–orbit coupling could not be solved in second variation. Self-consistent runs, which don't need that response, weren't made.", "The remaining notes are on the crystal's structure and ground state.", "The magnetic order is undecided, since the lowest states are too close to rank with confidence.", "Without a U, the gap in r²SCAN of a compound with moments on an open d shell can be several times too narrow."]}, "run_times": {"this_calculation": ["r²SCAN single point with force-theorem magnetic anisotropy, stopped by an error (28 atoms, 32 k-points, spin-polarised): 3.0 min on 16 vCPUs (Intel Xeon).", "r²SCAN single point (28 atoms, 32 k-points, spin-polarised): 37 s on 16 vCPUs (Intel Xeon).", "pymatgen, Ewald sums of magnetic dipoles: 1 s on 4 vCPUs (Intel Xeon).", "Together these used 58 vCPU-minutes."]}}